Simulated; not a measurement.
{"property": "segregation of a dopant, solute or vacancy to a planar fault", "host": "Al", "host_structure": "fcc", "fault": "intrinsic stacking fault on (1 1 1)", "guest": "interstitial F", "series": ["Interstitials at the intrinsic stacking fault on (1 1 1) in fcc Al"], "definition": "A segregation energy is that of the cell with the guest at a site, less that with it at the reference, 11.0 Å from the fault's middle. A negative one means that the fault binds the guest.", "method": "r²SCAN in VASP 6.6.1, with plane waves and PAW, in a fixed periodic cell of 132 sites, in which the faults lie 25 Å apart and the guest 9.8 Å from its images. The learned potential PET-MAD, which knows no charge, relaxed 11 starts, in the empty spheres near the fault and far from it. r²SCAN relaxed every atom from 5 starts, among them the potential's lowest forms, with no shake to break a start's symmetry. It took the PAW files Al and F, and our own optimiser moved the atoms. Any Bader charges are critic2's, on VASP's grid, and any moments are within the PAW spheres. The plane waves had a cutoff of 500 eV, with Gaussian smearing of 0.2 eV, and energies are taken to zero width. It was relaxed on 4×4×1 k-points, and its energy is on 10×10×3. Each final structure was run with and without spin, on the coarser mesh, and the lower state kept. PBEsol and RPBE repeated the main sites as single points on r²SCAN's structures, at 500 and 500 eV. The structures were scaled by 1.007 for PBEsol and 1.018 for RPBE, which brings the pure host to that functional's own volume. There is no spin–orbit coupling, and no vibration or temperature. Neighbours are listed out to 3.44 Å, or to 1.22 times the nearest one's distance if that is more. The clean fault's and the perfect crystal's values are from smaller cells, with their own meshes and cutoffs.", "known_errors": "These segregation energies haven't been checked against measurements. Wider or longer cells, or denser k-meshes, moved the energies of ten substitutional solutes in nonmagnetic elemental metals by 0.005 eV (5%) on average, and at most by 0.02. Larger cells weren't tried in compounds. A search with three times the starts and no symmetry changed one of 13 cases drawn at random, none of them an interstitial, by over 0.01 eV. That was Ni in TiN, by 0.06, which can leave its site in several directions. A metal's expansion is an estimate, corrected by the finer mesh's stress and a guessed stiffness, and can differ by 0.05 Å from its relaxed structure's. Any checks and tests that are quoted were made in another program, our DFT code, on like cells. On six nonmagnetic solutes in metals, the two programs' segregation energies differed on average by 0.005 eV (6%) in r²SCAN, and 0.006 (9%) in PBEsol and RPBE.", "segregation_energy_on_the_lowest_site_found_in_the_fault's_own_layers_eV": {"r2SCAN": -0.013, "PBEsol": -0.013, "RPBE": -0.013}, "agreement": "The methods agree on the sign. They span 0, or 0% of their mean size.", "sites": [{"height_ang": -1.1, "segregation_energy_eV": {"r2SCAN": 0.189}, "r2SCAN": {"neighbours_ang": "3 Al at 1.938, 1 Al at 2.561, 1 Al at 2.633, 3 Al at 3.244", "bader_charge_e": -1.1, "segregation_on_the_coarser_mesh_eV": 0.226}}, {"height_ang": 1.21, "segregation_energy_eV": {"r2SCAN": 0.317}, "r2SCAN": {"neighbours_ang": "3 Al at 1.889, 3 Al at 2.890, 3 Al at 2.955, 3 Al at 3.223", "bader_charge_e": -1.1, "segregation_on_the_coarser_mesh_eV": 0.42}}, {"height_ang": -2.89, "segregation_energy_eV": {"r2SCAN": -0.013, "PBEsol": -0.013, "RPBE": -0.013}, "r2SCAN": {"neighbours_ang": "3 Al at 1.993, 1 Al at 2.027, 3 Al at 3.279, 6 Al at 3.311, 3 Al at 3.320", "bader_charge_e": -1.1, "segregation_on_the_coarser_mesh_eV": 0.035}}, {"height_ang": 4.1, "segregation_energy_eV": {"r2SCAN": -0.011}, "r2SCAN": {"neighbours_ang": "1 Al at 1.964, 3 Al at 2.008, 9 Al at 3.284, 3 Al at 3.358", "bader_charge_e": -1.1, "segregation_on_the_coarser_mesh_eV": 0.022}}, {"height_ang": -10.97, "role": "the reference", "stands_at_eV": 0.0, "r2SCAN": {"neighbours_ang": "3 Al at 1.996, 1 Al at 2.001, 3 Al at 3.280, 6 Al at 3.307, 3 Al at 3.321", "bader_charge_e": -1.1}}], "relaxation_volume_at_the_reference_from_the_cell's_pressure_r2SCAN_ang3": 13.2, "clean_fault_r2SCAN": {"energy_mJ_per_m2": 161, "expansion_along_the_normal_ang": 0.05, "volume_for_each_site_ang3": 15.9}, "perfect_crystal_r2SCAN": {"space_group": "Fm-3m (225)", "unstrained_cell_to_which_the_indices_refer": {"a_ang": 3.989, "b_ang": 3.989, "c_ang": 3.989, "alpha": 90.0, "beta": 90.0, "gamma": 90.0}, "bulk_modulus_at_fixed_shape_and_sites_GPa": 93}, "structures_r2SCAN": {"about": "The atoms are those nearest the guest, in Å from it, with z along the fault's normal.", "cell_ang": [[8.462, -4.885, 0.0], [0.0, 9.771, 0.0], [0.0, 0.0, 25.387]], "at_a_height_of_-2.89_ang": ["F 0.000 0.000 0.000", "Al 1.623 0.937 -0.678", "Al 0.000 -1.874 -0.678", "Al -1.623 0.937 -0.678", "Al 0.000 0.000 2.027", "Al -2.792 -1.612 -0.597", "Al 2.792 -1.612 -0.597", "Al 0.000 3.224 -0.597", "Al 1.416 2.441 1.733", "Al 2.822 0.006 1.733", "Al -1.406 -2.447 1.733", "Al 1.406 -2.447 1.733", "Al -2.822 0.006 1.733", "Al -1.416 2.441 1.733", "Al -1.411 -0.815 -2.892", "Al 0.000 1.630 -2.892", "Al 1.411 -0.815 -2.892", "Al 1.415 -4.146 -0.598", "Al -2.883 3.298 -0.598", "Al 2.869 1.657 -2.954", "Al 0.000 -3.313 -2.954", "Al -2.869 1.657 -2.954", "Al 1.440 0.831 4.143", "Al 0.000 -1.662 4.143", "Al -1.440 0.831 4.143", "Al -4.220 -2.436 1.731", "Al 0.000 4.872 1.731", "Al 4.220 -2.436 1.731", "Al 4.217 -0.798 -2.911", "Al -2.799 -3.253 -2.911"], "at_the_reference": ["F 0.000 0.000 0.000", "Al 0.000 1.879 0.675", "Al -1.627 -0.939 0.675", "Al 1.627 -0.939 0.675", "Al 0.000 0.000 -2.001", "Al 2.794 1.613 0.596", "Al 0.000 -3.226 0.596", "Al -2.794 1.613 0.596", "Al -2.821 -0.012 -1.726", "Al -1.400 2.449 -1.726", "Al 1.400 2.449 -1.726", "Al 2.821 -0.012 -1.726", "Al -1.421 -2.437 -1.726", "Al 1.421 -2.437 -1.726", "Al -1.414 0.816 2.892", "Al 1.414 0.816 2.892", "Al 0.000 -1.633 2.892", "Al 2.882 -3.298 0.593", "Al -1.415 4.145 0.593", "Al -1.436 0.829 -4.107", "Al 1.436 0.829 -4.107", "Al 0.000 -1.658 -4.107", "Al 0.000 3.313 2.954", "Al -2.869 -1.657 2.954", "Al 2.869 -1.657 2.954", "Al 4.212 2.432 -1.731", "Al 0.000 -4.864 -1.731", "Al -4.212 2.432 -1.731", "Al 2.802 3.255 2.913", "Al 4.220 0.799 2.913"]}, "run_times": ["r²SCAN relaxation of the perfect crystal, in VASP (1 atoms): 258 s on 16 vCPUs (AMD EPYC).", "r²SCAN relaxation of a fault, with single points of it and of the perfect crystal, in VASP (11 atoms): 968 s on 32 vCPUs (AMD EPYC).", "a search of a guest's sites and forms on the learned potential PET-MAD (132 atoms): 69 s on 16 vCPUs (AMD EPYC).", "r²SCAN runs of the wide cell without a guest, in VASP, 2 runs (132 atoms): 4,060 to 5,037 s each on 32 vCPUs (AMD EPYC).", "r²SCAN relaxation and single point of a guest at one site, in VASP, 5 runs (133 atoms): 5,894 to 11,228 s each on 32 vCPUs (AMD EPYC).", "PBEsol search for the perfect crystal's volume, in VASP (1 atoms): 50 s on 16 vCPUs (AMD EPYC).", "PBEsol single points on r²SCAN's structures, in VASP, 2 runs (133 atoms): 1,918 to 2,216 s each on 32 vCPUs (AMD EPYC).", "RPBE search for the perfect crystal's volume, in VASP (1 atoms): 55 s on 16 vCPUs (AMD EPYC).", "RPBE single points on r²SCAN's structures, in VASP, 2 runs (133 atoms): 3,393 to 4,747 s each on 32 vCPUs (AMD EPYC)."]}